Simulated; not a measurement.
{"formula": "AsOBr", "space_group": "C2", "property": "band gap", "method": {"name": "HSE06, without phonons or spin–orbit coupling, but for the values that name the coupling", "program": "dft", "known_error": "In our tests on 150 semiconductors to which it gave 1 to 4 eV, HSE06 missed the measured gap by 0.3 eV on average, and was up to about 1 eV too narrow in ionic ones."}, "notes": ["Coordinates of k are in the reciprocal axes of the conventional cell."], "structure": {"cell": {"a": 10.725, "b": 4.467, "c": 6.105, "beta": 105.38}, "sites": [["As", "4c", 0.2042, 0, 0.3112], ["O", "4c", 0.2303, 0.38, 0.3992], ["Br", "4c", 0.1029, 0.4412, 0.8174]], "relaxed_in": "r²SCAN+rVV10", "starting_structure": "a guess, made by putting other elements into another crystal's structure, and relaxing or resizing it with learned potentials"}, "values": {"band_gap_eV": 3.62, "gap_type": "direct", "valence_top_at": "zone-boundary point k = (1, 0, −0.5)", "conduction_bottom_at": "zone-boundary point k = (1, 0, −0.5)", "least_direct_gap_eV": 3.62, "band_gap_with_spin_orbit_eV": 3.6}, "ground_state": {"method": "r²SCAN+rVV10", "program": "dft", "energy_above_hull_meV_per_atom": 1, "band_gap_eV": 2.92, "magnetic_order": "none"}, "notes_on_the_results": {"notes": ["The gap with spin–orbit coupling is HSE06's, less the 0.02 eV that the coupling takes from the gap in r²SCAN on this structure.", "The remaining notes are on the crystal's structure and ground state.", "The crystal's relaxation began in space group P1 with 6 atoms in the primitive cell, and ended within 0.03 Å of the higher symmetry of space group C2."]}, "run_times": {"this_property": ["HSE06 single point with band energies (6 atoms, 72 k-points, bands at 1 k-point): 9 s on 16 vCPUs (Intel Xeon).", "r²SCAN single point, 2 runs (6 atoms): 6 s (72 k-points) and 28 s (294 k-points) on 4 vCPUs.", "r²SCAN single point with band energies (6 atoms, 72 k-points, bands at 246 k-points): 7 s on 16 vCPUs (Intel Xeon).", "r²SCAN single point with band energies, 2 runs (6 atoms, 72 k-points): 7 s (bands at 15 k-points) and 8 s (bands at 38 k-points) on 4 vCPUs (AMD EPYC).", "r²SCAN+SOC single point with band energies (6 atoms, 72 k-points, with a search for the band edges over many further k-points): 11 s on 16 vCPUs (AMD EPYC).", "Together these used 10 vCPU-minutes.", "Of these, the runs added for a study of the band edges with spin–orbit coupling (methods run: r²SCAN, r²SCAN+SOC) used 8.1 vCPU-minutes.", "A calculation may also rest on runs that weren't added for it."]}}